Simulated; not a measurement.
{"formula": "PtPS", "space_group": "Pbcn", "property": "phonon spectrum", "method": {"name": "harmonic phonons by finite displacements in r²SCAN+rVV10", "program": "Our DFT code for the forces and phonopy 4.13 for the interpolation, with our own scripts for the force constants and sums", "known_error": "In our tests of r²SCAN, 11 of 136 crystals with a measured structure had an imaginary mode, and in 7 crystals whose lowest mode was at 20i to 73i cm⁻¹, VASP's lay within 9 cm⁻¹ of it."}, "notes": ["The LO–TO splitting is from Born charges and ε∞ found by perturbation theory in our DFT code with r²SCAN.", "The optical frequencies at Γ are without the shift of the longitudinal modes.", "The zone's boundary is listed only where a wave doubles the cell.", "A negative frequency is an imaginary one.", "Wavevectors q are in the reciprocal axes of the conventional cell.", "The values leave out spin–orbit coupling.", "The remaining notes are on the crystal's structure and ground state.", "The gap in r²SCAN+rVV10 is typically 20 to 30% too narrow, by our tests."], "caution": "Some of these results are doubtful; see the notes after them.", "structure": {"cell": {"a": 13.922, "b": 5.644, "c": 5.668}, "sites": [["Pt", "8d", 0.1095, 0.2461, 0.1584], ["P", "8d", 0.0793, 0.1311, 0.7825], ["S", "8d", 0.1498, 0.3653, 0.5453]], "relaxed_in": "r²SCAN+rVV10", "starting_structure": "a guess, made by putting other elements into another crystal's structure, and relaxing or resizing it with learned potentials"}, "values": {"has_imaginary_modes": null, "highest_frequency_cm-1": 514, "optical_frequencies_at_gamma_cm-1": [-5, 11, 38, 48, 50, 60, 60, 92, 95, 97, 98, 98, 98, 148, 149, 150, 150, 151, 151, 154, 154, 193, 194, 218, 219, 220, 230, 231, 235, 236, 239, 248, 256, 302, 305, 308, 309, 323, 323, 330, 330, 348, 351, 353, 356, 363, 363, 363, 363, 411, 412, 430, 430, 440, 441, 458, 458, 458, 458, 477, 478, 487, 489, 490, 490, 492, 494, 507, 510], "highest_longitudinal_frequency_at_gamma_cm-1": 512, "frequencies_at_zone_boundary_cm-1": {"q = (1/2, 0, 0)": [-4, -4, 8, 8, 27, 27, 49, 49, 60, 60, 93, 93, 98, 98, 98, 98, 149, 149, 150, 150, 151, 151, 154, 154, 194, 194, 219, 219, 222, 222, 235, 235, 237, 237, 254, 254, 304, 304, 308, 308, 323, 323, 330, 330, 349, 349, 355, 355, 363, 363, 363, 363, 412, 412, 430, 430, 440, 440, 458, 458, 459, 459, 478, 478, 488, 488, 490, 490, 493, 493, 508, 508], "q = (0, 1/2, 0)": [43, 43, 71, 71, 78, 78, 93, 93, 93, 93, 112, 112, 112, 112, 121, 121, 132, 132, 137, 137, 147, 147, 151, 151, 171, 171, 179, 179, 221, 221, 238, 238, 259, 259, 263, 263, 292, 292, 299, 299, 302, 302, 319, 319, 364, 364, 364, 364, 370, 370, 377, 377, 411, 411, 429, 429, 439, 439, 470, 470, 473, 473, 481, 481, 490, 490, 493, 493, 499, 499, 501, 501], "q = (1/2, 1/2, 0)": [43, 43, 71, 71, 78, 78, 93, 93, 93, 93, 112, 112, 112, 112, 121, 121, 132, 132, 137, 137, 147, 147, 151, 151, 175, 175, 175, 175, 221, 221, 238, 238, 261, 261, 261, 261, 292, 292, 299, 299, 303, 303, 319, 319, 364, 364, 364, 364, 370, 370, 377, 377, 411, 411, 429, 429, 439, 439, 470, 470, 474, 474, 481, 481, 490, 490, 493, 493, 499, 499, 501, 501], "q = (0, 0, 1/2)": [63, 63, 67, 67, 86, 86, 87, 87, 100, 100, 101, 101, 106, 106, 107, 107, 143, 143, 143, 143, 146, 146, 147, 147, 185, 185, 190, 190, 216, 216, 221, 221, 258, 258, 262, 262, 288, 288, 290, 290, 318, 318, 318, 318, 365, 365, 366, 366, 371, 371, 371, 371, 427, 427, 427, 427, 450, 450, 453, 453, 469, 469, 470, 470, 487, 487, 489, 489, 507, 507, 507, 507], "q = (1/2, 0, 1/2)": [65, 65, 65, 65, 87, 87, 87, 87, 100, 100, 100, 100, 107, 107, 107, 107, 143, 143, 143, 143, 147, 147, 147, 147, 187, 187, 187, 187, 219, 219, 219, 219, 260, 260, 260, 260, 289, 289, 289, 289, 318, 318, 318, 318, 365, 365, 365, 365, 371, 371, 371, 371, 427, 427, 427, 427, 451, 451, 451, 451, 470, 470, 470, 470, 488, 488, 488, 488, 507, 507, 507, 507], "q = (1/2, 1/2, 1/2)": [72, 72, 72, 72, 87, 87, 87, 87, 121, 121, 121, 121, 123, 123, 123, 123, 137, 137, 137, 137, 159, 159, 159, 159, 162, 162, 162, 162, 222, 222, 222, 222, 272, 272, 272, 272, 277, 277, 277, 277, 306, 306, 306, 306, 382, 382, 382, 382, 384, 384, 384, 384, 424, 424, 424, 424, 447, 447, 447, 447, 477, 477, 477, 477, 491, 491, 491, 491, 514, 514, 514, 514], "q = (0, 1/2, 1/2)": [72, 72, 72, 72, 87, 87, 87, 87, 121, 121, 121, 121, 123, 123, 123, 123, 137, 137, 137, 137, 159, 159, 159, 159, 162, 162, 162, 162, 222, 222, 222, 222, 272, 272, 272, 272, 277, 277, 277, 277, 306, 306, 306, 306, 382, 382, 382, 382, 384, 384, 384, 384, 424, 424, 424, 424, 447, 447, 447, 447, 477, 477, 477, 477, 491, 491, 491, 491, 514, 514, 514, 514]}, "dispersion_cm-1": {"(ζ, 0, 0)": {"ζ = 0": [-5, 0, 0, 0, 11, 38, 48, 50, 60, 60, 92, 95, 97, 98, 98, 98, 148, 149, 150, 150, 151, 151, 154, 154, 193, 194, 218, 219, 220, 230, 231, 235, 236, 239, 248, 259, 302, 305, 308, 309, 323, 323, 330, 331, 348, 351, 353, 356, 363, 363, 363, 363, 411, 412, 430, 430, 440, 441, 458, 458, 458, 460, 477, 478, 487, 489, 490, 490, 492, 494, 507, 510], "ζ = 1/4*": [-5, -2, 4, 10, 15, 35, 48, 49, 60, 60, 93, 94, 97, 98, 98, 98, 149, 149, 150, 150, 151, 151, 154, 154, 193, 194, 219, 219, 220, 226, 233, 235, 236, 238, 250, 257, 302, 305, 308, 309, 323, 323, 330, 330, 348, 350, 354, 356, 363, 363, 363, 363, 411, 412, 430, 430, 440, 441, 458, 458, 459, 460, 477, 478, 487, 489, 490, 490, 493, 494, 507, 510], "ζ = 1/2": [-4, -4, 8, 8, 27, 27, 49, 49, 60, 60, 93, 93, 98, 98, 98, 98, 149, 149, 150, 150, 151, 151, 154, 154, 194, 194, 219, 219, 222, 222, 235, 235, 237, 237, 254, 254, 304, 304, 308, 308, 323, 323, 330, 330, 349, 349, 355, 355, 363, 363, 363, 363, 412, 412, 430, 430, 440, 440, 458, 458, 459, 459, 478, 478, 488, 488, 490, 490, 493, 493, 508, 508]}, "(0, ζ, 0)": {"ζ = 0": [-5, 0, 0, 0, 11, 38, 48, 50, 60, 60, 92, 95, 98, 98, 98, 98, 148, 149, 150, 150, 151, 151, 154, 154, 193, 194, 218, 219, 221, 230, 231, 235, 236, 239, 248, 256, 302, 305, 309, 312, 323, 323, 330, 330, 348, 351, 353, 356, 363, 363, 363, 363, 411, 412, 430, 430, 441, 446, 458, 458, 458, 458, 477, 478, 487, 489, 490, 492, 494, 498, 507, 512], "ζ = 1/4*": [18, 38, 52, 53, 70, 74, 79, 80, 87, 87, 93, 93, 100, 100, 101, 102, 140, 140, 146, 146, 151, 152, 153, 153, 175, 179, 196, 206, 220, 221, 234, 237, 249, 252, 256, 262, 297, 300, 305, 306, 313, 313, 325, 325, 354, 357, 357, 359, 365, 365, 369, 370, 411, 412, 430, 430, 441, 443, 464, 464, 468, 468, 476, 477, 488, 488, 494, 495, 496, 499, 504, 507], "ζ = 1/2": [43, 43, 71, 71, 78, 78, 93, 93, 93, 93, 112, 112, 112, 112, 121, 121, 132, 132, 137, 137, 147, 147, 151, 151, 171, 171, 179, 179, 221, 221, 238, 238, 259, 259, 263, 263, 292, 292, 299, 299, 302, 302, 319, 319, 364, 364, 364, 364, 370, 370, 377, 377, 411, 411, 429, 429, 439, 439, 470, 470, 473, 473, 481, 481, 490, 490, 493, 493, 499, 499, 501, 501]}, "(0, 0, ζ)": {"ζ = 0": [-5, 0, 0, 0, 11, 38, 48, 50, 60, 60, 92, 95, 97, 98, 98, 98, 148, 149, 150, 151, 151, 151, 154, 154, 193, 194, 218, 219, 220, 230, 231, 235, 236, 239, 248, 256, 302, 305, 308, 309, 323, 323, 330, 333, 348, 351, 355, 356, 363, 363, 363, 363, 411, 412, 430, 436, 440, 441, 458, 458, 458, 467, 477, 478, 487, 489, 490, 490, 492, 494, 507, 510], "ζ = 1/4*": [27, 44, 53, 54, 68, 69, 83, 87, 91, 91, 91, 92, 93, 93, 105, 107, 139, 139, 140, 141, 152, 152, 156, 156, 183, 185, 204, 212, 214, 217, 224, 230, 251, 252, 255, 261, 294, 297, 299, 300, 317, 318, 329, 330, 354, 356, 357, 359, 366, 366, 368, 368, 416, 417, 433, 436, 436, 438, 460, 463, 473, 475, 476, 476, 482, 483, 492, 494, 498, 498, 505, 506], "ζ = 1/2": [63, 63, 67, 67, 86, 86, 87, 87, 100, 100, 101, 101, 106, 106, 107, 107, 143, 143, 143, 143, 146, 146, 147, 147, 185, 185, 190, 190, 216, 216, 221, 221, 258, 258, 262, 262, 288, 288, 290, 290, 318, 318, 318, 318, 365, 365, 366, 366, 371, 371, 371, 371, 427, 427, 427, 427, 450, 450, 453, 453, 469, 469, 470, 470, 487, 487, 489, 489, 507, 507, 507, 507]}}, "density_of_states": {"bin_width_cm-1": 40, "percent_of_modes": [1, 6, 13, 14, 4, 6, 6, 9, 3, 9, 7, 9, 12], "percent_imaginary": "<0.1"}, "mean_frequency_cm-1": null, "zero_point_energy_meV_per_atom": null, "vibrational_entropy_J_per_K_mol_atoms": null, "isochoric_heat_capacity_J_per_K_mol_atoms": null}, "ground_state": {"method": "r²SCAN+rVV10", "program": "our DFT code", "energy_above_hull_meV_per_atom": 12, "magnetic_order": "none"}, "notes_on_the_results": {"notes": ["The force constants are from frozen waves at 8 distinct wavevectors, on a superlattice that is at least 11 Å across. One more wave was calculated, where the interpolation was imaginary.", "It isn't settled whether any mode is imaginary. The lowest calculated mode is 5i cm⁻¹ at Γ. That mode's stiffness is within the calculation's noise of zero. It has 76% of its kinetic energy on Pt, 12% on S and 12% on P, and moves the atoms mostly along c.", "The sums over the modes don't count as values, since they need every mode to be real, which is in doubt. With every imaginary mode taken as a real one of the same size, the sums over the zone give a mean frequency of 277 cm⁻¹, a zero-point energy of 51.6 meV per atom, and at 298 K an entropy of 24.7 and a heat capacity of 21.0 J/(K·mol of atoms). The lowest gap in the spectrum runs from 333 to 348 cm⁻¹.", "The dispersion's lines are in the reciprocal axes of the conventional cell, and run from Γ up to the wave that doubles the primitive cell. A point with * is interpolated, which is least sure for the lowest branches, and can make a real mode imaginary. At ζ = 0 the longitudinal modes have their shift for that direction. Here the interpolation may well make the lowest modes too soft.", "The remaining notes are on the crystal's structure and ground state.", "Learned potentials relaxed some other structures of this formula and put them higher, and DFT didn't calculate them, so one may still be lower."]}, "run_times": {"this_property": ["Our DFT code, r²SCAN+rVV10 single point, 104 runs: from 11 s (24 atoms, 64 k-points) to 3.6 min (72 atoms, 30 k-points) on 16 vCPUs, summing to 1.7 h.", "Our DFT code, r²SCAN DFPT permittivity and Born charges with their ground state (24 atoms, 32 k-points, further k-points of its own for the field's response): 1.9 min on 16 vCPUs (Intel Xeon).", "phonopy, phonon spectrum and thermal properties from given force constants (24 atoms): 6 s on 4 vCPUs (AMD EPYC).", "phonopy, phonon density of states from given force constants (24 atoms): 3 s on 4 vCPUs (AMD EPYC).", "phonopy, phonon dispersion from given force constants (24 atoms): 2 s on 4 vCPUs (AMD EPYC).", "Together these used 28 vCPU-hours."]}}